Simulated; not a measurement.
{"formula": "PrOsH5", "space_group": "Cmcm", "property": "effective masses", "method": {"name": "r²SCAN without spin–orbit coupling or phonons, as the bare bands' conductivity masses, averaged over each edge's carriers at 300 K", "program": "Our DFT code and BoltzTraP2 26.3.1", "known_error": "We have no test on the edges of a gap that may lie between d levels, whose masses depend strongly on the functional."}, "notes": ["A carrier's mass is the harmonic mean over directions.", "The distance to the next band is the least at one k-point, among the states within 0.1 eV of the edge.", "Spin–orbit coupling on its heavy atoms can change the masses markedly.", "Real 4f levels, which are left out, can lie within the gap, and then take the place of a band edge.", "Coordinates of k are in the reciprocal axes of the conventional cell.", "The remaining notes are on the crystal's structure and ground state.", "Pr is calculated as trivalent, with its 4f electrons held in the core, so their moment and levels are left out. Its PAW file is pslibrary's, regenerated with an added f projector that was set by agreement with VASP.", "The gap in r²SCAN is typically 20 to 30% too narrow, by our tests.", "The ground state's values with spin–orbit coupling are our DFT code's without it, plus the changes that VASP finds in r²SCAN, since our DFT code can't add it with our PAW files that hold 4f electrons in the core."], "values": {"electron_mass_mₑ": 0.75, "electron_masses_by_direction_mₑ": {"along c": 0.31, "along b": 1.8, "along a": 4.4}, "electron_density_of_states_mass_mₑ": 3.3, "effective_density_of_conduction_states_at_300_K_per_cm3": 1.5e+20, "conduction_bottom_at": "near k = (0.14, 0.01, 0.29)", "distance_to_the_next_conduction_band_eV": 0.57, "hole_mass_mₑ": 1.5, "hole_masses_by_direction_mₑ": {"along c": 0.61, "along a": 3.1, "along b": 11}, "hole_density_of_states_mass_mₑ": 5.0, "effective_density_of_valence_states_at_300_K_per_cm3": 2.8e+20, "valence_top_at": "near k = (0.01, 0.01, 0.23)", "distance_to_the_next_valence_band_eV": 0.04}, "structure": {"cell": {"a": 4.979, "b": 8.548, "c": 6.338}, "sites": [["Pr", "4c", 0, 0.3359, 0.25], ["Os", "4a", 0, 0, 0], ["H", "4c", 0, 0.8992, 0.25], ["H", "16h", 0.2476, 0.3774, 0.5682]], "relaxed_in": "r²SCAN", "starting_structure": "a guess, made by putting other elements into another crystal's structure, and relaxing or resizing it with learned potentials"}, "ground_state": {"method": "r²SCAN", "program": "our DFT code", "energy_above_hull_meV_per_atom": 0, "magnetic_order_without_4f_moments": "none"}, "run_times": {"this_property": ["Our DFT code, r²SCAN single point with band energies, 2 runs (14 atoms, 72 k-points): 8 s (bands at 2 k-points) and 9 s (bands at 81 k-points) on 4 vCPUs (Intel Xeon).", "Our DFT code, r²SCAN single point with band energies, 5 runs (14 atoms, 72 k-points): from 6 s (bands at 161 k-points) to 22 s (bands at 275 k-points) on 16 vCPUs (Intel Xeon), summing to 58 s.", "BoltzTraP2, band interpolation and Boltzmann transport (14 atoms, 4 bands, 731 irreducible k-points): 31 s on 4 vCPUs (AMD EPYC).", "Together these used 19 vCPU-minutes."]}}